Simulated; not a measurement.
{"formula": "Sc8RhAu2", "space_group": "C2/m", "property": "Bader charges", "method": {"name": "r²SCAN, with Bader's analysis of the density", "program": "our DFT code", "known_error": "In our tests on over 100 crystals, our DFT code's and VASP's mean charges of an element differed by 0.01 e in the median, and by about 0.3 e at most, in perchlorates, where our DFT code's match a calculation with all the electrons."}, "notes": ["Sites are numbered by element in the order of the structure's list, and are given only where an element's atoms differ by 0.05 e or more.", "A Bader charge is not an oxidation state: in a salt it's usually smaller, and in an alloy it also counts how the atoms share the space.", "Our own script averages the atoms' charges, and gives any maximum of the density on a bond between two like atoms of a non-metal or metalloid to those atoms.", "Electrons between the atoms, as in an electride, count as an atom's unless the density has a maximum there.", "The values leave out spin–orbit coupling."], "caution": "The crystal's structure or ground state is in some doubt; see the notes after the results.", "values": {"mean_charges_e": {"Sc": 1.31, "Rh": -3.83, "Au": -3.32}, "charges_of_unlike_sites_e": {"Sc1": 1.14, "Sc2": 1.43, "Sc3": 1.35, "Sc4": 1.31}, "mean_basin_volumes_Å3": {"Sc": 13.9, "Rh": 42.2, "Au": 39.8}}, "structure": {"cell": {"a": 15.999, "b": 4.806, "c": 6.404, "beta": 109.02}, "sites": [["Sc", "4i", 0.0939, 0, 0.4406], ["Sc", "4i", 0.1615, 0, 0.9602], ["Sc", "4i", 0.3036, 0, 0.707], ["Sc", "4i", 0.4745, 0, 0.2155], ["Rh", "2a", 0, 0, 0], ["Au", "4i", 0.3169, 0, 0.2975]], "relaxed_in": "r²SCAN", "starting_structure": "a guess, made by putting other elements into a known structure and scaling its cell"}, "ground_state": {"method": "r²SCAN", "program": "our DFT code", "energy_above_hull_meV_per_atom": 13, "magnetic_order": "ferromagnetic", "kind_of_order_is_decided_in_this_method": false}, "notes_on_the_results": {"notes": ["The remaining notes are on the crystal's structure and ground state.", "The magnetic order is undecided, since the lowest states are too close to rank with confidence. DFT often gives a metal weak moments that the real one lacks, so this one's may not be real."]}, "run_times": {"this_property": ["Our DFT code, r²SCAN single point with Bader charges (11 atoms, 400 k-points, spin-polarised): 61 s on 16 vCPUs (AMD EPYC)."]}}